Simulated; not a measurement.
{"formula": "Ba5Bi2O10", "space_group": "Cc", "property": "band gap", "method": {"name": "HSE06, without phonons or spin–orbit coupling, but for the values that name the coupling", "program": "dft", "known_error": "In our tests on 150 semiconductors to which it gave 1 to 4 eV, HSE06 missed the measured gap by 0.3 eV on average, and was up to about 1 eV too narrow in ionic ones."}, "notes": ["HSE06's band edges were sought on its k-mesh, at points where the ground state's bands lie at or near their edges, and where its own levels pointed to a narrower gap. So a place that symmetry doesn't fix is usually taken from those bands, and is only rough.", "The change that spin–orbit coupling makes to the gap is from HSE06 made self-consistent with it.", "Coordinates of k are in the reciprocal axes of the conventional cell."], "caution": "The crystal's structure or ground state is in some doubt; see the notes after the results.", "structure": {"cell": {"a": 6.254, "b": 10.869, "c": 18.474, "beta": 88.55}, "sites": [["Ba", "4a", 0, 0.0088, 0], ["Ba", "4a", 0.0223, 0.0145, 0.7442], ["Ba", "4a", 0.0226, 0.3175, 0.8951], ["Ba", "4a", 0.0475, 0.3409, 0.3507], ["Ba", "4a", 0.505, 0.1685, 0.6235], ["Bi", "4a", 0.0241, 0.3473, 0.7042], ["Bi", "4a", 0.4951, 0.1716, 0.0416], ["O", "4a", 0.0899, 0.4811, 0.2439], ["O", "4a", 0.182, 0.2136, 0.4779], ["O", "4a", 0.2532, 0.3829, 0.6112], ["O", "4a", 0.2119, 0.2353, 0.0032], ["O", "4a", 0.2562, 0.2541, 0.7586], ["O", "4a", 0.2699, 0.1843, 0.2745], ["O", "4a", 0.3157, 0.067, 0.1256], ["O", "4a", 0.4463, 0.4184, 0.3729], ["O", "4a", 0.5182, 0.0174, 0.9781], ["O", "4a", 0.4655, 0.3077, 0.132]], "relaxed_in": "r²SCAN", "starting_structure": "a guess, made by putting other elements into another crystal's structure, and relaxing or resizing it with learned potentials"}, "values": {"band_gap_eV": 2.79, "gap_type": "indirect", "valence_top_at": "near k = (0.33, 0.98, −0.23)", "conduction_bottom_at": "Γ", "least_direct_gap_eV": 2.83, "least_direct_gap_at": "Γ", "band_gap_with_spin_orbit_eV": 2.82, "least_direct_gap_with_spin_orbit_eV": 2.87}, "ground_state": {"method": "r²SCAN", "program": "dft", "energy_above_hull_meV_per_atom": 5, "band_gap_eV": 1.87, "band_gap_with_spin_orbit_eV": 1.89, "magnetic_order": "none"}, "notes_on_the_results": {"notes": ["The remaining notes are on the crystal's structure and ground state.", "The crystal's relaxation moved far from the starting structure."]}, "run_times": {"this_property": ["HSE06 single point with band energies (34 atoms, 16 k-points, bands at 1 k-point): 57 s on 32 vCPUs (AMD EPYC).", "HSE06 single point with band energies (34 atoms, 9 k-points, bands at 1 k-point): 51 s on 16 vCPUs (AMD EPYC).", "HSE06+SOC single point with band energies (34 atoms, 9 k-points, bands at 1 k-point): 4.9 min on 32 vCPUs (AMD EPYC).", "Together these used 3.3 vCPU-hours."]}}